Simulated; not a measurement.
{"film": "amorphous In–Ga–Zn oxide (In:Ga:Zn = 5:1:3)", "defect": "one added F", "series": "Added F atoms in amorphous In–Ga–Zn oxide (In:Ga:Zn = 5:1:3), from site to site", "method": "Plane-wave PAW DFT in our DFT code, at the one k-point (¼, ¼, ¼) and at the film's own fixed lattice. r²SCAN found the structures, with the middle of a smooth cutoff at 330 eV in the searches and then at 540 eV. HSE06, DD-PBE0 and HISS are single points at those structures, at 510 eV. DD-PBE0 has 1/ε∞ = 0.255 of exact exchange, by the film's calculated ε∞, and HISS is a double range-separated hybrid. An even number of electrons was relaxed without spin, and then tested for a lower magnetic state in r²SCAN, but not in the hybrids. \"HSE06, relaxed\" is no single point, but has each structure converged again in HSE06. At each charge DFT relaxed starting structures about the site. Where a first round of those gave a form of the wanted sort, with an even number of electrons, a learned potential proposed more. The lowest form of that sort was taken, which needn't be the lowest in the cell. Where hops were searched, it then settled, step by step, into any lower minimum that it reaches with its charge kept, either over less than 0.2 eV or, if that minimum is no hop away, by a way no higher than its lowest hop. The film wasn't annealed about it. Only the ion F⁻ was searched, between the film's atoms or in the place of an O that it pushes out. The first starts lay within about 3.5 Å of the chosen O, and were followed wherever they relaxed to. A hop moves the defect by over 1.5 Å, or changes which anions are bonded to each other. It keeps its charge all the way, and in r²SCAN has a barrier back of at least 0.15 eV. Ways on which the charge leaves for a band weren't aimed at, and don't count. A move of under 2.5 Å counts only if the ion both loses a metal and gains one. Changing places with an O was hardly searched. A hop may only cross the void that it's in, and leaving that can take several times as much, so the lowest doesn't show how mobile it is. A hop's barrier is r²SCAN's highest saddle over the start, with no zero-point energy or correction for images. Where it has several, those within 0.1 eV of that one were tested too, and some lower ones, as where its prefactor is large. Its rate adds the waiting time over any of them that lengthens the wait by a quarter or more in some method. An untested one may still be the slowest. A rate is along that one way, and counts no time in any minimum but the start. A hop's end may fall further. A single hop may be undone, so these aren't the activation energies of diffusion. Climbing-image nudged elastic bands (NEBs) ran towards the likeliest neighbouring minima. A saddle was sought at each hump, and any that converged was relaxed down both sides, until saddles, or NEBs with no hump, joined the two ends, or a few rounds had run. The lowest hops found are given, with each sort of end in turn. Rates are from harmonic transition-state theory with quantum modes and no thermal expansion, times Skodje and Truhlar's tunnelling factor for a parabolic barrier. A prefactor is one saddle's rate divided by exp(−barrier/kT), so it includes the zero-point energy, which the barrier leaves out. Every method's rate has r²SCAN's prefactor, in which any other mode within 15 cm⁻¹ of zero counts as 15. The modes are the whole cell's, at the lower cutoff. Structures and charges are r²SCAN's. A way that was still unjoined after a few rounds of NEBs was dropped, unless those put it under every joined hop, in which case more were run. In, Ga and Zn count as bonded to O, F or N within 2.65, 2.35 and 2.5 Å, and to Cl within 0.35 more. Two anions are bonded within 2.1 Å, or 2.3 with Cl. A metal's count of O leaves out an added O₂. Its bond to O is broken or made if it passes that length by 0.15 Å on both sides.", "film's_making": "The film is modelled by 6 cubic, periodic and stoichiometric cells of 168 atoms, with no surface and no hydrogen of their own. A learned potential cooled each from a melt, at 10 K/ps from 1,900 to 700 K, at no pressure. 2 more of this film's cells were dropped for beginning to crystallise. r²SCAN relaxed the cells to zero pressure, though a cube keeps a shear stress of about 1 GPa, and aged them: it put a vacancy (neutral, and +2) or a proton at each O, or a hydride beside each metal atom, relaxed, undid that and relaxed again, and kept any form that was over 0.04 eV lower with no O–O or metal–metal bond. A wider search can still find lower ones. A sputtered or ALD film isn't made so, and its structure may differ.", "known_errors": "At 14 sites of seven such defects in two compositions, r²SCAN's search was repeated with about twice the starts and paths. Two, of F and Cl in an O's place, found lower starts and hadn't ended. Of the others' 14 lowest barriers, eight stayed within 0.05 eV, and six fell, by 3 to 23%, so a lower hop is often missed. Converged again in cells four times as large, in r²SCAN at the lower cutoff, 13 barriers moved by 0.06 eV (root mean square; 4% of their mean), and one of them by about 20%. Another, which moves 26 atoms, didn't converge there. At the same structures, 94 r²SCAN barriers, none of them O₂'s, differed in VASP by 0.05 eV (root mean square; 4% of their mean), and the oxide ion's by 9%. Against the RPA at the same structures, 131 barriers of F, Cl, N₂ and the oxide ion differed by 8% in r²SCAN, 4% in HSE06, 5% in DD-PBE0 and 14% in HISS (root mean squares, over their mean of 1.3 eV). These defects' prefactors weren't tested, and nor was the harmonic approximation.", "lab_check": "We know of no measured barrier or rate that is surely this defect's, so these values are unchecked.", "cell": {"atoms": "In40 Ga8 Zn24 O96", "side_Å": 13.02, "film's_density_g/cm³": 6.31}, "site": "cell 4, site 84, an O that was chosen at random, apart from its cell's others", "charges": [{"charge": "−1", "start": {"it_is": "a fluoride ion", "its_anions": [{"atom": "F", "its_metals_(and_how_many_O_each_has)": "In at 2.17 Å (5 O), Zn at 2.20 Å (4 O), Zn at 2.23 Å (4 O)", "Bader_charge_e": -0.8}]}, "search": "21 relaxations at neighbouring places, 25 NEBs and 22 saddles, some of which may be the same", "hops": [{"hop": "F moves to another place", "its_move_Å": 5.81, "its_metals": {"kept": "none", "lost": "InZn2", "gained": "InGaZn"}, "saddles_on_the_way": 3, "film's_change": {"furthest_move": "F by 5.81 Å", "move_over_0.5_Å": "1 F and 5 O", "bonds_broken": "2 In–O and 3 Zn–O", "bonds_made": "3 In–O and 4 Zn–O"}, "saddle": {"its_unstable_mode_moves_most": "F", "its_anions": [{"atom": "F", "its_metals_(and_how_many_O_each_has)": "Zn at 2.14 Å (4 O), In at 2.14 Å (5 O)", "Bader_charge_e": -0.81}], "atoms_within_3.5_Å_of_the_moving_F_xyz": "F 0.00 0.00 0.00; Zn -1.67 1.34 0.07; In 1.51 -1.34 -0.71; O -0.33 -2.38 0.07; O -0.04 2.42 -0.19; Ga -1.78 -1.52 -0.78; O -2.70 -0.24 0.18; Ga -0.56 -1.92 1.96; O 1.67 0.22 -2.25; Zn 1.13 2.00 -1.69; O 2.85 -0.69 0.69; O -1.42 -1.12 -2.56; O -1.44 -0.38 2.80", "imaginary_wavenumber_cm⁻¹": 115}, "end": {"it_is": "a fluoride ion", "its_anions": [{"atom": "F", "its_metals_(and_how_many_O_each_has)": "Ga at 2.07 Å (4 O), In at 2.19 Å (5 O), Zn at 2.36 Å (4 O)", "Bader_charge_e": -0.8}]}, "end_over_the_start_eV": {"r²SCAN": 0.3, "HSE06": 0.31, "DD-PBE0": 0.31, "HISS": 0.32}, "barrier_eV": {"r²SCAN": 1.06, "HSE06": 1.08, "DD-PBE0": 1.08, "HISS": 1.16, "HSE06, relaxed": 1.07}, "barrier's_range_across_methods": {"eV": 0.1, "percent_of_their_mean": 9}, "zero-point_change_eV": -0.01, "rates": {"100 °C": {"prefactor_THz": 14.0, "log10_of_the_rate_per_second": {"r²SCAN": -1.1, "HSE06": -1.4, "DD-PBE0": -1.4, "HISS": -2.4, "HSE06, relaxed": -1.3}, "range_in_decades": 1.4}, "250 °C": {"prefactor_THz": 15.0, "log10_of_the_rate_per_second": {"r²SCAN": 3.0, "HSE06": 2.8, "DD-PBE0": 2.8, "HISS": 2.0, "HSE06, relaxed": 2.9}, "range_in_decades": 1.0}, "400 °C": {"prefactor_THz": 15.0, "log10_of_the_rate_per_second": {"r²SCAN": 5.3, "HSE06": 5.1, "DD-PBE0": 5.1, "HISS": 4.5, "HSE06, relaxed": 5.2}, "range_in_decades": 0.7}}, "notes": ["At the end, relaxing in HSE06 led to another structure, with a move of 0.7 Å, so that has no value."]}], "barriers_of_the_other_hops_that_were_found,_in_r²SCAN_at_the_lower_cutoff_eV": [1.08, 1.71, 1.8, 2.45], "notes": ["r²SCAN's search also met a minimum 0.45 eV under the start, with the defect 4.8 Å away and 1 of the atoms moved by over 0.5 Å."]}], "note_on_the_runs": "A run of rough relaxations has up to four, with the time of all and the steps of the longest.", "run_times": ["rough r²SCAN relaxations of a search, in our DFT code, 6 runs (169 atoms): 167 to 561 s each on 4 vCPUs (AMD EPYC).", "rough r²SCAN bands, with their saddles and descents, in our DFT code, 25 runs (169 atoms): 181 to 2,956 s each on 4 vCPUs (AMD EPYC, Intel Xeon).", "r²SCAN saddle search and single point, in our DFT code (169 atoms): 276 s on 8 vCPUs (Intel Xeon).", "single points in HSE06, DD-PBE0, HISS, with the search for lower states, in our DFT code, 3 runs (169 atoms): 43 to 59 s each on one H100.", "HSE06 saddle search and single point, in our DFT code (169 atoms): 33 s on one H100.", "r²SCAN relaxation and single point, in our DFT code, 2 runs (169 atoms): 168 to 209 s each on 8 vCPUs (AMD EPYC).", "HSE06 relaxation and single point, in our DFT code, 2 runs (169 atoms): 24 s each on one H100.", "the whole cell's rough r²SCAN force constants, by finite differences, in our DFT code, 3 runs (169 atoms): 213 to 238 s each on one H100."]}